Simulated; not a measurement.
{"property": "how strain changes a point defect's energies", "host": "polar Hf0.5Zr0.5O2 with its cations ordered", "formula": "HfZrO4", "defect": "Mg on a site of Hf paired with Ta on a site of Hf", "symbol": "Mg_Hf–Ta_Hf", "method": "Plane-wave PAW DFT, in a supercell of 144 sites with one k-point away from Γ, Gaussian smearing of 0.01 eV and no symmetry, at 0 K and without vibrations, dispersion or spin–orbit coupling. Each charge starts from its own lowest site, structure and spin, which a search of many sites, rebonded shapes and random moves had found in r²SCAN and HSE06, without strain and with an older build. HSE06 relaxed the atoms to 0.005 eV/Å without strain, and to 0.01 at each strain of the series. DD-r²SCAN and r²SCAN each moved the atoms again, without strain. Each method has its own lattice and elastic constants, and its cutoff's middle is 510 eV in HSE06, 570 eV in DD-r²SCAN and 570 eV in r²SCAN. DD-r²SCAN is a dielectric-dependent global hybrid on r²SCAN, whose 20.5% of exact exchange is the inverse of r²SCAN's optical permittivity. Each relaxed cell was searched for lower electronic states, with an open shell's net spin held. A strained one starts from the unstrained structure and magnetic order, so another form may come lower under strain. Dipoles come from the stress less the perfect supercell's, averaged over the defect's own symmetry. Charged formation energies have Kumagai and Oba's correction, with r²SCAN's static permittivity and its slope in the strain. Their dipoles take the band edge's own slope, in place of the program's estimated offset.", "known_error": "Against measurements, and as a share of their mean size, HSE06 missed the volumes of 12 dopants in Si, Ge, GaAs and diamond by 20% on average, the pressure shifts of 16 levels in Si, Ge, GaAs and InP by 19%, and the traceless dipoles of 6 defects in Si and diamond by 26%, with every clear sign right. Most of those levels' shifts are largely the band's own. No other host was checked, and so no oxide or nitride.", "definitions": "Strain and stress are positive in tension. The conventional cell's a lies along x and its b in the plane of x and y, and tensors are listed as xx, yy, zz, yz, xz and xy. The elastic dipole is minus the formation energy's slope in the strain, with the atoms' chemical potentials fixed. The relaxation volume is that energy's slope in the pressure, where 1 Å³ is 6.24 meV/GPa. It's the crystal's change of volume at a fixed number of sites. An atom's listed neighbours are only its nearest, and may leave out bonds that are over about a tenth longer. A charged defect's values depend on where its electrons go, and have the Fermi level tied to the valence band's top unless they name the conduction band. Where a strain splits either edge, dipoles and slopes take its mean, while the series takes the highest valence state and the lowest conduction one. Under biaxial strain the crystal is a film on the named plane with a free face, and under uniaxial stress a bar along the named direction with free sides, both by linear elasticity. The values hold only for the printed form and its copies under the host's symmetry. Any form on an unlike site or along an unlike bond wasn't strained, though it can lie close in energy and have slopes of the other sign.", "notes": ["By the search it can also take the charge -5, +1 and +2, at which it wasn't strained.", "All the methods share a supercell and k-point that needn't have the host's symmetry. Where an unpaired electron has nearly equal orbitals to choose from, that can pick one or turn the dipole."], "host_crystal": {"space_group": "Pc", "a_b_c_Å": {"HSE06": [5.256, 5.046, 5.072], "DD-r²SCAN": [5.242, 5.034, 5.059], "r²SCAN": [5.265, 5.051, 5.078]}, "β_in_HSE06_degrees": 90.2, "volume_per_atom_Å3": {"HSE06": 11.21, "DD-r²SCAN": 11.13, "r²SCAN": 11.25}, "bulk_modulus_GPa": {"HSE06": 215, "DD-r²SCAN": 227, "r²SCAN": 214}, "elastic_constants_in_HSE06_GPa": {"C11": 370, "C12": 141, "C13": 105, "C22": 415, "C23": 132, "C25": 3, "C33": 406, "C35": 3, "C44": 95, "C46": -2, "C55": 88, "C66": 130}, "band_gap_eV": {"HSE06": 5.63, "DD-r²SCAN": 6.36, "r²SCAN": 4.47}, "gap_under_pressure_meV_per_GPa": {"HSE06": 10.9, "DD-r²SCAN": 13.5, "r²SCAN": 13.0}, "dipole_to_add_per_unit_charge_for_the_conduction_band_in_HSE06_eV": [-0.3, 3.6, 4.3, 0.0, 0.6, 0.0]}, "states": [{"charge": 0, "net_spin_μB": 1, "structure_in_HSE06": {"point_group_within_0.04_Å": "1", "in_words": "One Mg has 6 O at 2.07 to 2.29 Å and 1 O at 2.48 Å, and lies 0.18 Å from a site of Hf, which in the perfect crystal has 7 neighbours at a mean 2.15 Å. One Ta has 1 O at 1.87 Å, 4 O at 2.02 to 2.07 Å and 2 O at 2.24 to 2.25 Å, and lies on a site of Hf, which in the perfect crystal has 7 neighbours at a mean 2.15 Å. The largest moments, in μB, are 0.81 on O.", "nearest_atoms_Å": ["Ta 1.28 -1.37 -0.08", "Mg -1.28 1.37 0.08", "O 0.44 0.14 -0.79", "O 1.78 -0.43 1.63", "O 2.23 -2.68 -1.30", "O -0.02 -2.36 1.14", "O 3.01 -0.44 -0.73", "O -2.76 2.30 1.19", "O -2.23 -0.28 -0.80", "O -0.81 0.29 1.83", "O -0.08 2.68 1.24", "O -0.24 2.64 -1.34", "O -0.33 -2.34 -1.32", "O 2.54 -2.75 1.17", "O -3.00 2.35 -1.41"]}, "Bader_charges_and_volumes_in_HSE06": "Mg +1.77 e and 4.8 Å³; Ta +3.09 e and 8.9 Å³; the perfect host's Hf +2.78 e and 9.7 Å³; the perfect host's O -1.38 e and 11.9 Å³; the perfect host's Zr +2.74 e and 9.8 Å³", "elastic_dipole_eV": {"HSE06": [-2.9, -5.0, -1.1, 1.0, 0.8, -0.4], "DD-r²SCAN": [-3.4, -5.5, -1.4, 1.1, 0.7, -0.2], "r²SCAN": [-3.8, -4.6, -1.0, 0.7, 0.7, -0.5]}, "relaxation_volume_Å3": {"HSE06": -2.1, "DD-r²SCAN": -2.3, "r²SCAN": -2.3}, "slopes_of_the_formation_energy": {"meV_per_%_of_biaxial_strain": {"(0 0 1)": {"HSE06": 73, "DD-r²SCAN": 81, "r²SCAN": 78}}, "meV_per_%_of_strain_under_uniaxial_stress": {"[1 0 0]": {"HSE06": 12, "DD-r²SCAN": 15, "r²SCAN": 23}}}}, {"charge": -1, "net_spin_μB": 0, "structure_in_HSE06": {"point_group_within_0.1_Å": "1", "in_words": "One Mg has 6 O at 2.05 to 2.30 Å, and lies on a site of Hf, which in the perfect crystal has 7 neighbours at a mean 2.15 Å. One Ta has 1 O at 1.86 Å and 6 O at 2.03 to 2.24 Å, and lies on a site of Hf, which in the perfect crystal has 7 neighbours at a mean 2.15 Å.", "nearest_atoms_Å": ["Ta 1.32 -1.31 -0.06", "Mg -1.32 1.31 0.06", "O 0.50 0.20 -0.78", "O 1.81 -0.36 1.65", "O 2.29 -2.62 -1.28", "O 0.01 -2.29 1.16", "O -2.23 -0.31 -0.80", "O 3.05 -0.37 -0.71", "O -2.74 2.36 1.21", "O -0.78 0.36 1.87", "O -0.24 -2.31 -1.29", "O 2.58 -2.68 1.19", "O -0.21 2.69 -1.32", "O -0.06 2.74 1.25"]}, "Bader_charges_and_volumes_in_HSE06": "Mg +1.77 e and 5.0 Å³; Ta +3.08 e and 8.9 Å³", "elastic_dipole_eV": {"HSE06": [-3.4, -2.3, -1.3, 0.2, 0.8, -2.6], "DD-r²SCAN": [-3.9, -2.4, -1.4, 0.2, 0.6, -2.5], "r²SCAN": [-3.5, -2.1, -1.0, 0.1, 0.7, -2.4]}, "relaxation_volume_Å3": {"HSE06": -1.8, "DD-r²SCAN": -1.8, "r²SCAN": -1.7}, "relaxation_volume_with_the_Fermi_level_at_the_conduction_band_Å3": {"HSE06": -3.5, "DD-r²SCAN": -4.0, "r²SCAN": -3.8}, "slopes_of_the_formation_energy": {"meV_per_%_of_biaxial_strain": {"(0 0 1)": {"HSE06": 49, "DD-r²SCAN": 55, "r²SCAN": 50}}, "meV_per_%_of_strain_under_uniaxial_stress": {"[1 0 0]": {"HSE06": 25, "DD-r²SCAN": 29, "r²SCAN": 27}}}}, {"charge": -2, "net_spin_μB": 1, "structure_in_HSE06": {"point_group_within_0.04_Å": "1", "in_words": "One Ta has 7 O at 2.01 to 2.30 Å, and lies on a site of Hf, which in the perfect crystal has 7 neighbours at a mean 2.15 Å. One Mg has 6 O at 2.06 to 2.30 Å, and lies 0.15 Å from a site of Hf, which in the perfect crystal has 7 neighbours at a mean 2.15 Å. The largest moments, in μB, are 0.70 on Ta.", "nearest_atoms_Å": ["Mg 1.32 1.21 0.05", "Ta -1.32 -1.21 -0.05", "O -0.42 -0.03 -1.40", "O -2.25 -2.87 -0.81", "O 0.34 2.80 -0.82", "O -0.85 -2.20 1.69", "O 1.82 2.15 1.86", "O -2.76 -0.28 1.21", "O 0.36 -2.27 -0.79", "O -0.16 0.17 1.19", "O 3.02 2.18 -0.84", "O 2.53 -0.25 1.23", "O -2.97 -0.23 -1.32", "O 2.37 -0.29 -1.35"]}, "Bader_charges_and_volumes_in_HSE06": "Ta +2.69 e and 10.3 Å³; Mg +1.77 e and 4.9 Å³", "elastic_dipole_eV": {"HSE06": [-3.0, 3.7, 3.6, 1.3, 0.1, 1.2], "DD-r²SCAN": [-2.8, 4.2, 4.2, 1.5, 0.0, 1.1], "r²SCAN": [-3.0, 3.5, 3.8, 1.1, -0.1, 1.0]}, "relaxation_volume_Å3": {"HSE06": 0.9, "DD-r²SCAN": 1.2, "r²SCAN": 0.9}, "relaxation_volume_with_the_Fermi_level_at_the_conduction_band_Å3": {"HSE06": -2.6, "DD-r²SCAN": -3.1, "r²SCAN": -3.2}, "slopes_of_the_formation_energy": {"meV_per_%_of_biaxial_strain": {"(0 0 1)": {"HSE06": 13, "DD-r²SCAN": 11, "r²SCAN": 17}}, "meV_per_%_of_strain_under_uniaxial_stress": {"[1 0 0]": {"HSE06": 46, "DD-r²SCAN": 48, "r²SCAN": 47}}}}], "levels": [{"transition": "(0/-1)", "above_the_valence_band_eV": {"HSE06": 0.96, "DD-r²SCAN": 1.4, "r²SCAN": 0.26}, "growth_of_its_distance_from_the_valence_band_meV_per_GPa": {"HSE06": 2, "DD-r²SCAN": 3, "r²SCAN": 4}, "growth_of_its_distance_from_the_conduction_band_meV_per_GPa": {"HSE06": 9, "DD-r²SCAN": 10, "r²SCAN": 9}}, {"transition": "(-1/-2)", "notes": ["These charges' lowest forms are different centres, on unlike sites, along unlike axes or with their parts exchanged. So this level and its shifts hold only if the defect can move from one to the other."], "above_the_valence_band_eV": {"HSE06": 5.0, "DD-r²SCAN": 5.35, "r²SCAN": 4.25}, "growth_of_its_distance_from_the_valence_band_meV_per_GPa": {"HSE06": 16, "DD-r²SCAN": 19, "r²SCAN": 16}, "growth_of_its_distance_from_the_conduction_band_meV_per_GPa": {"HSE06": -6, "DD-r²SCAN": -5, "r²SCAN": -3}}], "agreement_of_the_methods": "Each of the defect's volumes and slopes has 3 methods. Of the 14 that aren't close to zero, they agree on every sign, and their range is a median 13% of the largest size. They agree on the order of the charges' volumes. With r²SCAN in a supercell of 312 sites with its own shape and k-point, the relaxation volume of the charge 0 is -2.3 Å³ against -2.3, which differs by 0% of the host's volume per atom. Its dipole's components change by up to 0.2 eV and its principal values by 0.1, of at most 5.1. With r²SCAN in a supercell of 312 sites with its own shape and k-point, the relaxation volume of the charge -1 is -1.7 Å³ against -1.7, which differs by 0% of the host's volume per atom. Its dipole's components change by up to 0.1 eV and its principal values by 0.1, of at most 5.4. With r²SCAN in a supercell of 312 sites with its own shape and k-point, the relaxation volume of the charge -2 is 0.9 Å³ against 0.9, which differs by 1% of the host's volume per atom. Its dipole's components change by up to 0.2 eV and its principal values by 0.3, of at most 4.8.", "series_in_HSE06": {"hydrostatic_pressure": {"volume_change_%": [-1.5, 0.0, 1.5], "pressure_GPa": [3.38, 0.0, -3.06], "band_gap_eV": [5.668, 5.627, 5.598], "charge_0": {"change_in_formation_energy_meV": [-52, 0, 34], "mean_distance_from_Mg_to_its_6_nearest_O_Å": [2.132, 2.144, 2.154], "mean_distance_from_Ta_to_its_5_nearest_O_Å": [2.003, 2.004, 2.004]}, "charge_-1": {"change_in_formation_energy_meV": [-42, 0, 30], "mean_distance_from_Mg_to_its_6_nearest_O_Å": [2.165, 2.177, 2.188], "mean_distance_from_Ta_to_its_5_nearest_O_Å": [2.007, 2.008, 2.008]}, "charge_-2": {"change_in_formation_energy_meV": [16, 0, -18], "mean_distance_from_Ta_to_its_6_nearest_O_Å": [2.085, 2.091, 2.096], "mean_distance_from_Mg_to_its_6_nearest_O_Å": [2.153, 2.163, 2.172]}, "(0/-1)_above_the_valence_band_eV": [0.966, 0.956, 0.952], "(-1/-2)_between_different_centres_above_the_valence_band_eV": [5.056, 4.997, 4.949]}, "biaxial_strain_on_(0 0 1)": {"strain_%": [-2.0, -1.0, 0.0, 1.0, 2.0], "stress_GPa": [-10.21, -4.89, 0.0, 4.36, 8.01], "volume_change_per_unit_strain": 1.42, "band_gap_eV": [5.648, 5.638, 5.627, 5.625, 5.643], "rise_of_the_valence_top_beyond_its_mean_slope_meV": [0, -1, 0, -4, -19], "charge_0": {"change_in_formation_energy_meV": [-215, -90, 0, 54, 64], "mean_distance_from_Mg_to_its_6_nearest_O_Å": [2.121, 2.132, 2.144, 2.155, 2.166], "mean_distance_from_Ta_to_its_5_nearest_O_Å": [2.003, 2.004, 2.004, 2.002, 1.995]}, "charge_-1": {"change_in_formation_energy_meV": [-162, -64, 0, 34, 35], "mean_distance_from_Mg_to_its_6_nearest_O_Å": [2.153, 2.165, 2.177, 2.189, 2.2], "mean_distance_from_Ta_to_its_5_nearest_O_Å": [2.007, 2.008, 2.008, 2.006, 1.997]}, "charge_-2": {"change_in_formation_energy_meV": [-89, -27, 0, 3, -17], "mean_distance_from_Ta_to_its_6_nearest_O_Å": [2.08, 2.086, 2.091, 2.094, 2.089], "mean_distance_from_Mg_to_its_6_nearest_O_Å": [2.148, 2.156, 2.163, 2.169, 2.174]}, "(0/-1)_above_the_valence_band_eV": [1.008, 0.982, 0.956, 0.937, 0.927], "(-1/-2)_between_different_centres_above_the_valence_band_eV": [5.071, 5.034, 4.997, 4.966, 4.945]}, "uniaxial_stress_along_[1 0 0]": {"strain_%": [-1.0, 0.0, 1.0], "stress_GPa": [-3.24, 0.0, 2.98], "volume_change_per_unit_strain": 0.55, "band_gap_eV": [5.607, 5.627, 5.648], "charge_0": {"change_in_formation_energy_meV": [-21, 0, 4], "mean_distance_from_Mg_to_its_6_nearest_O_Å": [2.142, 2.144, 2.144], "mean_distance_from_Ta_to_its_5_nearest_O_Å": [2.006, 2.004, 2.001]}, "charge_-1": {"change_in_formation_energy_meV": [-32, 0, 18], "mean_distance_from_Mg_to_its_6_nearest_O_Å": [2.176, 2.177, 2.177], "mean_distance_from_Ta_to_its_5_nearest_O_Å": [2.01, 2.008, 2.005]}, "charge_-2": {"change_in_formation_energy_meV": [-53, 0, 40], "mean_distance_from_Ta_to_its_6_nearest_O_Å": [2.091, 2.091, 2.09], "mean_distance_from_Mg_to_its_6_nearest_O_Å": [2.164, 2.163, 2.162]}, "(0/-1)_above_the_valence_band_eV": [0.945, 0.956, 0.97], "(-1/-2)_between_different_centres_above_the_valence_band_eV": [4.976, 4.997, 5.018]}}, "run_times": ["HSE06 relaxation and search for lower states of the perfect supercell, in the DFT code (144 atoms): 38 s on one H100.", "HSE06 relaxation and search for lower states, in the DFT code, 3 runs (144 atoms): 47 to 54 s each on one H100.", "HSE06 relaxations and searches for lower states under strain of the perfect supercell, in the DFT code, 2 runs (144 atoms): 71 to 140 s each on one H200.", "HSE06 relaxations and searches for lower states under strain of the perfect supercell, in the DFT code (144 atoms): 72 s on one H100.", "HSE06 relaxations and searches for lower states under strain, in the DFT code, 3 runs (144 atoms): 279 to 343 s each on one H100.", "DD-r²SCAN relaxation and search for lower states of the perfect supercell, in the DFT code (144 atoms): 51 s on one H100.", "DD-r²SCAN relaxation and search for lower states, in the DFT code, 3 runs (144 atoms): 50 to 67 s each on one H100.", "r²SCAN relaxation and search for lower states of the perfect supercell, in the DFT code (144 atoms): 185 s on 8 vCPUs (AMD EPYC).", "r²SCAN relaxation and search for lower states, in the DFT code, 3 runs (144 atoms): 329 to 696 s each on 8 vCPUs (AMD EPYC 9755).", "r²SCAN relaxation and search for lower states of the perfect supercell, in the DFT code (312 atoms): 691 s on 32 vCPUs (AMD EPYC).", "r²SCAN relaxation and search for lower states, in the DFT code, 3 runs (312 atoms): 657 to 1,217 s each on 32 vCPUs (AMD EPYC 9755)."]}